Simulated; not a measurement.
{"formula": "Cs2U3Po2O14", "space_group": "P-1", "property": "Bader charges", "method": {"name": "r²SCAN, with Bader's analysis of the density", "program": "our DFT code", "known_error": "In our tests on over 100 crystals, our DFT code's and VASP's mean charges of an element differed by 0.01 e in the median, and by about 0.3 e at most, in perchlorates, where our DFT code's match a calculation with all the electrons."}, "notes": ["Sites are numbered by element in the order of the structure's list, and are given only where an element's atoms differ by 0.05 e or more.", "A Bader charge is not an oxidation state: in a salt it's usually smaller, and in an alloy it also counts how the atoms share the space.", "Our own script averages the atoms' charges, and gives any maximum of the density on a bond between two like atoms of a non-metal or metalloid to those atoms.", "The values leave out spin–orbit coupling.", "The remaining notes are on the crystal's structure and ground state.", "Nearly all the compounds of Po from which the hull is built are copies of like elements' compounds, so a missing competing phase is likelier than usual.", "Where empty 5f levels set the gap, that in r²SCAN can be far narrower than a hybrid functional's, and we haven't tested it against measurement.", "With spin–orbit coupling a gap in r²SCAN is usually too narrow, so it needn't be nearer the real one than the gap without."], "values": {"mean_charges_e": {"Cs": 0.9, "U": 3.04, "Po": 2.35, "O": -1.11}, "charges_of_unlike_sites_e": {"O1": -1.01, "O2": -1.2, "O3": -1.19, "O4": -1.17, "O5": -1.19, "O6": -0.98, "O7": -1.05}, "mean_basin_volumes_Å3": {"Cs": 35.4, "U": 14.6, "Po": 22.5, "O": 16.5}}, "structure": {"cell": {"a": 7.004, "b": 7.588, "c": 8.393, "alpha": 110.01, "beta": 102.16, "gamma": 96.46}, "sites": [["Cs", "2i", 0.3009, 0.6206, 0.171], ["U", "1a", 0, 0, 0], ["U", "2i", 0.3925, 0.8337, 0.7598], ["Po", "2i", 0.1642, 0.3332, 0.5014], ["O", "2i", 0.0391, 0.2141, 0.9479], ["O", "2i", 0.0338, 0.8182, 0.7312], ["O", "2i", 0.174, 0.5905, 0.4822], ["O", "2i", 0.3234, 0.9924, 0.0296], ["O", "2i", 0.3838, 0.2692, 0.386], ["O", "2i", 0.3708, 0.0258, 0.6776], ["O", "2i", 0.3829, 0.6182, 0.8182]], "relaxed_in": "r²SCAN", "starting_structure": "a guess, made by putting other elements into another crystal's structure, with its cell estimated from like compounds, by learned potentials and a fit to DFT's volumes"}, "ground_state": {"method": "r²SCAN", "program": "our DFT code", "energy_above_hull_meV_per_atom": 20, "magnetic_order": "none"}, "notes_on_the_results": {"notes": ["The basins leave out 3% of the cell, where the density is under 0.001 electrons per bohr³."]}, "run_times": {"this_property": ["Our DFT code, r²SCAN single point with Bader charges (21 atoms, 120 k-points): 46 s on 16 vCPUs (Intel Xeon)."]}}